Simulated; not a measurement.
{"formula": "Hf3Mn", "space_group": "Immm", "property": "Bader charges", "method": {"name": "r²SCAN, with Bader's analysis of the density", "program": "our DFT code", "known_error": "In our tests on over 100 crystals, our DFT code's and VASP's mean charges of an element differed by 0.01 e in the median, and by about 0.3 e at most, in perchlorates, where our DFT code's match a calculation with all the electrons."}, "notes": ["Sites are numbered by element in the order of the structure's list, and are given only where an element's atoms differ by 0.05 e or more.", "A Bader charge is not an oxidation state: in a salt it's usually smaller, and in an alloy it also counts how the atoms share the space.", "Our own script averages the atoms' charges, and gives any maximum of the density on a bond between two like atoms of a non-metal or metalloid to those atoms.", "Electrons between the atoms, as in an electride, count as an atom's unless the density has a maximum there.", "The values leave out spin–orbit coupling."], "structure": {"cell": {"a": 3.262, "b": 4.794, "c": 9.713}, "sites": [["Hf", "2a", 0, 0, 0], ["Hf", "4j", 0.5, 0, 0.292], ["Mn", "2c", 0.5, 0.5, 0]], "relaxed_in": "r²SCAN", "starting_structure": "a guess, made by putting other elements into a known structure and scaling its cell"}, "values": {"mean_charges_e": {"Hf": 0.56, "Mn": -1.68}, "charges_of_unlike_sites_e": {"Hf1": 0.93, "Hf2": 0.38}, "mean_basin_volumes_Å3": {"Hf": 18.5, "Mn": 20.5}}, "ground_state": {"method": "r²SCAN", "program": "our DFT code", "energy_above_hull_meV_per_atom": 96, "magnetic_order": "none"}, "run_times": {"this_property": ["Our DFT code, r²SCAN single point with Bader charges (4 atoms, 2,880 k-points): 56 s on 4 vCPUs (AMD EPYC)."]}}